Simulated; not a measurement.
{"material": "Pnnm In₄Se₃(010) on P-4m2 AlGaAs₂(001) [zincblende (100)]", "family": "junctions of semiconductors and insulators", "design": {"substrate": "AlGaAs2", "film": "In4Se3", "fit": 1}, "method": "One abrupt interface between two stoichiometric slabs in vacuum, at 0 K, with the film strained to the substrate. Indices are on the axes of each space group's standard setting. Each crystal was relaxed beforehand in r²SCAN+rVV10 in VASP. The learned potential PET-MAD ranked its faces and endings, and with D3 chose the arrangement, and but for magnetic metals and some other magnets set the film's thinning and inner displacements and each slab's far face, which DFT holds as they are. r²SCAN+rVV10 in our DFT code (PAW, 480 eV, dipole correction) relaxed up to 6 Å on each side of the interface, and the same atoms of each slab alone, for up to three pairs of endings. The values are those of the pair with the highest work of separation less the cost of its two cuts, which is the potential's less what the bare slabs gain in DFT. Band edges are those of the unstrained bulk crystals in HSE06, plus any spin–orbit shift from r²SCAN in VASP, lined up by the atoms' potentials in each slab's middle, and followed to the interface along any field there.", "check_against_measurements": {"summary": "The valence offsets were compared with published measurements on 103 pairs, whatever face was measured, and the conduction offsets on 40, many of them derived from measured gaps. They were 0.91 and 0.93 eV off (root mean square). Half of the valence offsets were within 0.38 eV, but 19 missed by over 1 eV, and the worst by 3.9 eV. Sorted afterwards, those with a face that is said to be made neutral by a partly filled plane, or with a warning of a field, did no better than predicting no change, and those with a gap of over 6 eV were about 1.2 eV off. The work and the dipole are unchecked. About a fifth of the library was added after this comparison: most of its magnets, ordered alloys and semimetals, every crystal of over 24 atoms, and those with Pr, Nd or a noble gas.", "properties": {"valence offset": {"bar": "missed, with a mean error in a change of 0.92 eV, against a bar of 0.35 and 1.76 for predicting no change", "least_change_taken_as_resolved": "0.95 eV"}, "conduction offset": {"bar": "missed, with a mean error in a change of 0.70 eV, against a bar of 0.35 and 1.42 for predicting no change", "least_change_taken_as_resolved": "0.95 eV"}}}, "warnings": ["Under this face, AlGaAs₂'s ordered cell has planes with unlike shares of Ga and Al, where a random alloy's are alike. So its bare levels and the values belong to this ordering and ending, and needn't be the alloy's.", "AlGaAs₂ is a small ordered cell, which stands for a crystal whose mixed atoms are usually disordered. Its gap and band edges may differ from a random one's by a few tenths of an eV.", "Only those faces of In₄Se₃ that have small cells were tried, so it may have one of lower energy.", "Nothing tests how far the two crystals would react in time, or whether this interface could be grown. Other faces, endings or oxygen contents can give very different values."], "caution": "Some of these results are doubtful; see the notes after them.", "substrate": {"formula": "AlGaAs2", "space_group": "P-4m2", "lattice_lengths_A": [3.996, 3.996, 5.672], "face": "(001)", "cells_in_the_ending": 2, "outer_planes_before_relaxing": "Ga, As₂ at 1.4 Å, Al₂ at 2.8 Å", "on_the_relaxed_bare_face": "each element's outermost atom lies at a depth of 0.0 Å for Ga, 0.1 Å for As and 1.6 Å for Al", "hse06_gap_eV": 1.75, "r2scan_rvv10_gap_without_spin_orbit_coupling_eV": 1.46, "spin_orbit_coupling_included": true, "bare_ionisation_energy_eV": 5.21, "bare_electron_affinity_eV": 3.46}, "film": {"formula": "In4Se3", "space_group": "Pnnm", "lattice_lengths_A": [12.372, 15.444, 4.085], "face": "(010)", "cells_in_the_ending": 1, "outer_planes_before_relaxing": "InSe, In at 1.7 Å, Se at 2.6 Å", "on_the_relaxed_bare_face": "each element's outermost atom lies at a depth of 0.0 Å for Se and 0.3 Å for In", "note": "The lattice lengths are the unstrained crystal's, and the bare levels the strained film's.", "hse06_gap_eV": 0.62, "r2scan_rvv10_gap_without_spin_orbit_coupling_eV": 0.45, "spin_orbit_coupling_included": true, "bare_ionisation_energy_eV": 4.82, "bare_electron_affinity_eV": 4.2}, "fit": "2 cells of In₄Se₃(010) on 6 of AlGaAs₂(001), with [001] along [010], in 95.8 Å² and 180 atoms; the film is strained by −2.2% and −3.1% in the plane and +3.2% along its normal", "values": {"valence_offset_eV": 0.02, "conduction_offset_eV": -1.11, "work_of_separation_J_per_m2": 0.37, "shortest_distance_across_A": 2.69, "interface_dipole_eV": -0.37, "alignment": "between types I and II, as the two valence edges are nearly level"}, "standard_errors": {}, "definitions": {"valence_offset_eV": "The film's valence edge less the substrate's.", "conduction_offset_eV": "The film's conduction edge less the substrate's.", "work_of_separation_J_per_m2": "The energy to part the interface into two relaxed slabs, with the film still strained.", "shortest_distance_across_A": "The shortest distance between an atom of the substrate and one of the film.", "interface_dipole_eV": "How far joining raises the film's levels against the substrate's, from where a common vacuum level puts them."}, "search": ["the learned potential PET-MAD, with D3's dispersion, relaxed 32 placings, and has a work of separation of 0.38 J/m² for this one", "AlGaAs₂(001) is made neutral by a partly filled outer plane, and ends, before relaxing and in 2 cells of its face, in Ga, As₂ at 1.4 Å, Al₂ at 2.8 Å", "In₄Se₃ ends, before relaxing and in one cell of its face, in InSe, In at 1.7 Å, Se at 2.6 Å", "AlGaAs₂'s indices are on its ordered cell's axes, and its (001) is the (100) face of its parent zincblende"], "other_endings": [], "bonding": "shortest distance across 2.69 Å (Se–Ga, the film's atom first); contacts within 1.17 times their covalent radii and 0.7 Å of both atoms' shortest: Se–Ga 2.1 per nm² at 2.69 Å, In–Ga 2.1 per nm² at 2.90–2.91 Å, In–As 1.0 per nm² at 3.05 Å", "structure": {"cell_A": [[0.0, 7.992, 0.0], [-11.988, -3.996, 0.0], [0.0, 0.0, 64.0]], "symbols": "Ga As As Al Al As As Ga Ga As As Al Al As As Ga Ga As As Al Al As As Ga Ga As As Al Al As As Ga Ga As As Al Al As As Ga Ga As As Al Al As As Ga Ga As As Al Al As As Ga Ga As As Al Al As As Ga Ga As As Al Al As As Ga Ga As As Al Al As As Ga Ga As As Al Al As As Ga Ga As As Al Al As As Ga In Se In Se In In Se Se In In Se In Se In In Se In Se In In Se Se In In Se In Se In In Se In Se In In Se Se In In Se In Se In In Se In Se In In Se Se In In Se In Se In In Se In Se In In Se Se In In Se In Se In In Se In Se In In Se Se In In Se In Se In", "substrate_atoms": 96, "positions_from_the_learned_potential_A": [[-7.99, -0.0, 7.75], [-7.99, -2.28, 7.8], [-7.99, 2.28, 7.8], [-9.99, -2.0, 9.29], [-9.99, 1.99, 9.29], [-5.99, 3.99, 10.73], [-10.0, 3.99, 10.73], [-7.99, 0.0, 12.14], [-7.99, 4.0, 12.14], [-7.99, -2.0, 13.56], [-7.99, 2.0, 13.56], [-9.99, -2.0, 14.98], [-9.99, 2.0, 14.98], [-5.99, 4.0, 16.39], [-9.99, 4.0, 16.39], [-7.99, 0.0, 17.81], [-7.99, 4.0, 17.81], [-7.99, -2.0, 19.23], [-7.99, 2.0, 19.23], [-9.99, -2.0, 20.65], [-9.99, 2.0, 20.65], [-5.99, 4.0, 22.06], [-9.99, 4.0, 22.06], [-7.99, 0.0, 23.51], [-8.0, 4.0, 23.5], [-7.99, -2.01, 24.93], [-7.99, 2.01, 24.93], [-10.01, -1.97, 26.36], [-10.01, 1.97, 26.36], [-5.72, 4.0, 27.85], [-10.29, 4.0, 27.83], [-8.0, 4.0, 27.88], [-0.0, 7.99, 7.75], [-11.99, 1.71, 7.8], [-0.0, 2.28, 7.8], [-2.0, 5.99, 9.29], [-2.0, 1.99, 9.29], [-9.98, -0.0, 10.73], [-2.0, 3.99, 10.73], [0.0, 0.0, 12.14], [0.0, 4.0, 12.14], [0.0, 5.99, 13.56], [0.0, 2.0, 13.56], [-2.0, 5.99, 14.98], [-2.0, 2.0, 14.98], [-9.99, 0.0, 16.39], [-2.0, 4.0, 16.39], [0.0, 0.0, 17.81], [0.0, 4.0, 17.81], [0.0, 5.99, 19.23], [0.0, 2.0, 19.23], [-2.0, 5.99, 20.65], [-2.0, 2.0, 20.65], [-9.99, 0.0, 22.06], [-2.0, 4.0, 22.06], [-11.98, 4.0, 23.48], [-11.98, 0.0, 23.47], [-11.96, 1.99, 24.88], [-11.96, -1.99, 24.88], [-1.98, 5.97, 26.24], [-1.97, 2.03, 26.25], [-9.71, 0.0, 27.86], [-2.3, 4.0, 27.7], [-0.0, 4.01, 28.37], [-4.0, 4.0, 7.75], [-4.0, 1.71, 7.8], [-4.0, 6.28, 7.8], [-6.0, 2.0, 9.29], [-5.99, 5.99, 9.29], [-1.99, -0.0, 10.73], [-6.0, -0.0, 10.73], [-4.0, 4.0, 12.14], [-4.0, 0.0, 12.14], [-4.0, 2.0, 13.56], [-4.0, 5.99, 13.56], [-5.99, 2.0, 14.98], [-5.99, 5.99, 14.98], [-2.0, 0.0, 16.39], [-5.99, 0.0, 16.39], [-4.0, 4.0, 17.81], [-4.0, 0.0, 17.81], [-4.0, 2.0, 19.23], [-4.0, 5.99, 19.23], [-5.99, 2.0, 20.65], [-5.99, 5.99, 20.65], [-2.0, 0.0, 22.06], [-5.99, 0.0, 22.06], [-4.0, 4.0, 23.5], [-4.0, 0.0, 23.48], [-4.01, 1.98, 24.9], [-4.01, 6.01, 24.9], [-5.99, 1.97, 26.37], [-5.99, -1.97, 26.37], [-1.82, 0.0, 27.71], [-6.35, 0.0, 27.82], [-4.1, -0.0, 28.43], [-6.68, 0.01, 55.94], [-9.56, 0.01, 56.25], [-9.8, -1.99, 54.58], [-7.21, -1.98, 53.6], [-11.1, -1.99, 52.13], [-7.25, 0.02, 51.75], [-3.73, 2.01, 51.61], [-9.74, 0.0, 50.86], [-1.37, 2.01, 50.52], [-4.92, 4.01, 50.26], [-1.16, 4.01, 48.74], [-10.13, -2.05, 48.41], [-7.23, -1.98, 48.32], [-3.69, 4.03, 47.79], [-7.12, 0.02, 46.6], [-3.58, 2.03, 46.07], [-0.69, 2.12, 45.98], [-9.65, 0.04, 45.65], [-5.69, 0.01, 44.24], [-9.49, -1.96, 43.87], [-1.06, 4.01, 43.55], [-7.06, -1.98, 42.88], [-3.49, 4.05, 42.56], [-11.68, -2.01, 42.19], [-3.66, 2.05, 40.78], [-6.69, 0.13, 40.44], [-9.59, 0.04, 40.35], [-1.13, 2.02, 39.82], [-9.69, -1.96, 38.63], [-1.24, 4.02, 38.1], [-4.13, 3.93, 38.01], [-7.16, -1.98, 37.69], [-10.94, -1.98, 36.15], [-7.38, 0.02, 35.93], [-3.64, 2.02, 35.57], [-9.71, 0.02, 34.81], [-1.18, 2.04, 34.5], [-5.07, 4.0, 34.38], [-1.22, 4.01, 32.67], [-3.81, 4.01, 31.91], [-3.71, 1.91, 30.29], [-0.88, 1.82, 29.97], [-6.68, 4.01, 55.94], [-9.56, 4.0, 56.25], [-9.8, 2.0, 54.58], [-7.21, 2.01, 53.6], [-11.1, 2.0, 52.13], [-7.25, 4.01, 51.75], [-3.73, 6.01, 51.61], [-9.74, 4.0, 50.86], [-1.37, 6.01, 50.52], [-4.92, 0.01, 50.26], [-1.16, 0.01, 48.74], [-10.13, 1.94, 48.41], [-7.23, 2.02, 48.32], [-3.69, 0.03, 47.79], [-7.12, 4.02, 46.6], [-3.58, 6.03, 46.07], [-0.69, 6.12, 45.98], [-9.65, 4.04, 45.65], [-5.69, 4.01, 44.24], [-9.49, 2.04, 43.87], [-1.06, 0.01, 43.55], [-7.06, 2.01, 42.88], [-3.49, 0.05, 42.56], [-11.68, 1.99, 42.19], [-3.66, 6.04, 40.78], [-6.69, 4.13, 40.44], [-9.59, 4.03, 40.35], [-1.13, 6.02, 39.82], [-9.69, 2.04, 38.63], [-1.24, 0.03, 38.1], [-4.13, -0.06, 38.01], [-7.16, 2.01, 37.69], [-10.94, 2.01, 36.15], [-7.38, 4.01, 35.92], [-3.64, 5.98, 35.58], [-9.71, 4.01, 34.81], [-1.18, 5.99, 34.5], [-5.06, 0.0, 34.44], [-1.08, 0.02, 32.66], [-3.71, 0.0, 32.07], [-3.68, 6.09, 30.28], [-0.85, 6.22, 29.95]], "relaxed_positions_A": [[-7.99, -0.0, 7.75], [-7.99, -2.28, 7.8], [-7.99, 2.28, 7.8], [-9.99, -2.0, 9.29], [-9.99, 1.99, 9.29], [-5.99, 3.99, 10.73], [-10.0, 3.99, 10.73], [-7.99, 0.0, 12.14], [-7.99, 4.0, 12.14], [-7.99, -2.0, 13.56], [-7.99, 2.0, 13.56], [-9.99, -2.0, 14.98], [-9.99, 2.0, 14.98], [-5.99, 4.0, 16.39], [-9.99, 4.0, 16.39], [-7.99, 0.0, 17.81], [-7.99, 4.0, 17.81], [-7.99, -2.0, 19.23], [-7.99, 2.0, 19.23], [-9.99, -2.0, 20.65], [-9.99, 2.0, 20.65], [-5.99, 4.0, 22.06], [-9.99, 4.0, 22.06], [-7.99, 0.0, 23.5], [-7.99, 4.0, 23.49], [-7.99, -2.01, 24.92], [-7.99, 2.01, 24.92], [-9.99, -1.97, 26.36], [-9.99, 1.97, 26.36], [-5.73, 4.0, 27.87], [-10.3, 3.99, 27.85], [-8.01, 4.0, 27.97], [-0.0, 7.99, 7.75], [-11.99, 1.71, 7.8], [-0.0, 2.28, 7.8], [-2.0, 5.99, 9.29], [-2.0, 1.99, 9.29], [-9.98, -0.0, 10.73], [-2.0, 3.99, 10.73], [0.0, 0.0, 12.14], [0.0, 4.0, 12.14], [0.0, 5.99, 13.56], [0.0, 2.0, 13.56], [-2.0, 5.99, 14.98], [-2.0, 2.0, 14.98], [-9.99, 0.0, 16.39], [-2.0, 4.0, 16.39], [0.0, 0.0, 17.81], [0.0, 4.0, 17.81], [0.0, 5.99, 19.23], [0.0, 2.0, 19.23], [-2.0, 5.99, 20.65], [-2.0, 2.0, 20.65], [-9.99, 0.0, 22.06], [-2.0, 4.0, 22.06], [-11.98, 4.0, 23.48], [-11.98, 0.0, 23.47], [-11.96, 2.0, 24.89], [-11.96, -1.99, 24.88], [-1.98, 5.97, 26.26], [-1.98, 2.02, 26.26], [-9.69, -0.0, 27.87], [-2.28, 4.0, 27.74], [0.02, 3.99, 28.26], [-4.0, 4.0, 7.75], [-4.0, 1.71, 7.8], [-4.0, 6.28, 7.8], [-6.0, 2.0, 9.29], [-5.99, 5.99, 9.29], [-1.99, -0.0, 10.73], [-6.0, -0.0, 10.73], [-4.0, 4.0, 12.14], [-4.0, 0.0, 12.14], [-4.0, 2.0, 13.56], [-4.0, 5.99, 13.56], [-5.99, 2.0, 14.98], [-5.99, 5.99, 14.98], [-2.0, 0.0, 16.39], [-5.99, 0.0, 16.39], [-4.0, 4.0, 17.81], [-4.0, 0.0, 17.81], [-4.0, 2.0, 19.23], [-4.0, 5.99, 19.23], [-5.99, 2.0, 20.65], [-5.99, 5.99, 20.65], [-2.0, 0.0, 22.06], [-5.99, 0.0, 22.06], [-4.0, 4.0, 23.49], [-4.0, 0.0, 23.48], [-4.01, 1.99, 24.9], [-4.01, 6.01, 24.9], [-5.99, 1.98, 26.37], [-5.99, -1.97, 26.37], [-1.82, 0.0, 27.75], [-6.33, 0.0, 27.84], [-4.09, 0.0, 28.49], [-6.73, 0.01, 55.98], [-9.6, 0.0, 56.29], [-9.84, -2.0, 54.62], [-7.26, -1.99, 53.64], [-11.14, -2.0, 52.17], [-7.3, 0.01, 51.79], [-3.78, 2.01, 51.65], [-9.78, -0.0, 50.9], [-1.42, 2.01, 50.56], [-4.97, 4.0, 50.3], [-1.21, 4.0, 48.78], [-10.18, -2.06, 48.45], [-7.27, -1.98, 48.36], [-3.74, 4.02, 47.83], [-7.16, 0.02, 46.64], [-3.63, 2.03, 46.11], [-0.74, 2.12, 46.02], [-9.69, 0.04, 45.69], [-5.73, 0.01, 44.28], [-9.53, -1.96, 43.91], [-1.11, 4.0, 43.59], [-7.11, -1.99, 42.92], [-3.54, 4.04, 42.6], [-11.73, -2.01, 42.23], [-3.7, 2.04, 40.82], [-6.74, 0.13, 40.48], [-9.64, 0.03, 40.39], [-1.17, 2.02, 39.86], [-9.74, -1.97, 38.67], [-1.28, 4.02, 38.14], [-4.18, 3.93, 38.05], [-7.21, -1.99, 37.73], [-10.93, -1.98, 36.16], [-7.4, 0.01, 35.97], [-3.63, 2.02, 35.61], [-9.69, 0.02, 34.8], [-1.19, 2.04, 34.53], [-5.09, 4.0, 34.46], [-1.25, 4.0, 32.69], [-3.86, 4.0, 31.98], [-3.7, 1.93, 30.33], [-0.86, 1.84, 30.0], [-6.73, 4.0, 55.98], [-9.6, 4.0, 56.29], [-9.84, 2.0, 54.62], [-7.26, 2.01, 53.64], [-11.14, 2.0, 52.17], [-7.3, 4.01, 51.79], [-3.78, 6.0, 51.65], [-9.78, 3.99, 50.9], [-1.42, 6.0, 50.56], [-4.97, 0.01, 50.3], [-1.21, 0.01, 48.78], [-10.18, 1.94, 48.45], [-7.27, 2.01, 48.36], [-3.74, 0.03, 47.83], [-7.16, 4.01, 46.64], [-3.63, 6.02, 46.11], [-0.74, 6.11, 46.02], [-9.69, 4.03, 45.69], [-5.73, 4.0, 44.28], [-9.53, 2.04, 43.91], [-1.11, 0.0, 43.59], [-7.11, 2.01, 42.92], [-3.54, 0.04, 42.6], [-11.73, 1.98, 42.23], [-3.7, 6.04, 40.82], [-6.74, 4.12, 40.48], [-9.64, 4.03, 40.39], [-1.17, 6.01, 39.86], [-9.74, 2.03, 38.67], [-1.28, 0.02, 38.14], [-4.18, -0.07, 38.05], [-7.21, 2.01, 37.73], [-10.93, 2.02, 36.16], [-7.41, 4.01, 35.97], [-3.63, 5.98, 35.62], [-9.7, 4.02, 34.8], [-1.19, 5.97, 34.53], [-5.07, -0.0, 34.48], [-1.11, 0.01, 32.7], [-3.73, 0.0, 32.11], [-3.69, 6.07, 30.32], [-0.84, 6.16, 29.99]], "largest_force_eV_per_A": 0.029}, "notes_on_the_results": {"warnings": ["AlGaAs₂'s bare levels, and so the dipole, are those of its partly filled plane, and may be far from a real surface's. So may the line-up, where the crystals hardly bond.", "Alone, the slab of AlGaAs₂ has rearranged, moving an atom of Ga by 1.2 Å, much as in the joined cell. Its bare levels are that slab's, and the work is measured against it."]}, "run_times": ["structure search with the learned potential PET-MAD and D3 (180 atoms): 293 s on 16 vCPUs (AMD EPYC).", "r²SCAN+rVV10 potentials and edges of a bulk crystal in our DFT code, 2 runs (4 to 28 atoms): 7 to 11 s each on 16 vCPUs (AMD EPYC, Intel Xeon).", "HSE06 band edges of a bulk crystal in our DFT code (4 atoms): 9 s on 16 vCPUs (AMD EPYC).", "HSE06 band edges of a bulk crystal in our DFT code (28 atoms): 13 s on 60 vCPUs (AMD EPYC).", "r²SCAN+rVV10 relaxation of a slab in our DFT code, 3 runs (84 to 180 atoms): 68 to 1,229 s each on 16 vCPUs (AMD EPYC, Intel Xeon).", "r²SCAN+rVV10 single point of a slab in our DFT code, 3 runs (84 to 180 atoms): 118 to 568 s each on 16 vCPUs (Intel Xeon)."]}